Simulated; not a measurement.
{"series": "Adsorption of the methylaluminium chlorides on α-cristobalite SiO₂(101) with 4.9 NH₂ per nm²", "what_changes": "the number of Cl", "about": "These values are gathered from the members' own records, and the series may have further members that aren't given here. A pair of members is compared in the methods that have both. The methods disagree on it if two put it in opposite orders, each by more than any stated margin, and it's otherwise too close to tell if one is within that margin. Signs are counted likewise. A percentage is null where the mean size is within the margin. Agreement between methods doesn't show that they're right.", "quantities": [{"quantity": "adsorption energy, in eV", "methods_and_checks": ["Plane-wave PAW DFT, with one adsorbate in a periodic slab's cell. A learned potential proposed the poses, r²SCAN+rVV10 relaxed the best, and the other functionals took its lowest structure, which they relaxed again on metals and left as it was elsewhere, so another form may be lower in them. Each value is for the lowest structure found in which the adsorbate stays whole, counted from the clean slab and the free adsorbate, and is negative for binding. A member that reacted in every start, or in effect in its lowest structure, is missing. Reactions weren't searched for and no barrier was calculated, so a member with no remark on a lower product may be only metastable too. Members can also differ in their cell, as each one's coverage shows, and unlike surfaces in their slab's thickness and in how fully they're ended."], "members": [{"member": "AlMe3", "note": "0.6 per nm²; Al bonded to the surface's N at 2.04 Å; counted from a metastable form of the clean slab; counted from the monomer, though its vapour can be largely dimers; its class is unchecked against measurements", "r²SCAN+rVV10": -1.53, "rev-vdW-DF2": -1.36, "RPBE-D3": -1.38, "HSE06-D3": -1.58, "ωB97M-V": -1.49}, {"member": "AlMe2Cl", "note": "0.6 per nm²; Al bonded to the surface's N at 2.00 Å, hydrogen-bonded; counted from a metastable form of the clean slab; counted from the monomer, though its vapour can be largely dimers; its class is unchecked against measurements", "r²SCAN+rVV10": -1.8, "rev-vdW-DF2": -1.62, "RPBE-D3": -1.62, "HSE06-D3": -1.86, "ωB97M-V": -1.76}, {"member": "AlCl3", "note": "0.6 per nm²; Al bonded to the surface's N at 1.94 Å; counted from a metastable form of the clean slab; counted from the monomer, though its vapour can be largely dimers; its class is unchecked against measurements", "r²SCAN+rVV10": -2.33, "rev-vdW-DF2": -2.15, "RPBE-D3": -2.15, "HSE06-D3": -2.44, "ωB97M-V": -2.3}], "agreement": {"margin": 0.05, "all methods": {"on_each_member's_sign": {"agree": 3, "disagree": 0}, "on_each_pair's_order": {"agree": 3, "disagree": 0}}, "rev-vdW-DF2 against r²SCAN+rVV10": {"on_each_member's_sign": {"agree": 3, "disagree": 0}, "on_each_pair's_order": {"agree": 3, "disagree": 0}, "mean_difference": 0.177, "mean_absolute_difference_as_percent_of_the_mean_size": 9.4, "mean_absolute_difference_in_changes_between_members_as_percent_of_their_mean_size": 1.3}, "RPBE-D3 against r²SCAN+rVV10": {"on_each_member's_sign": {"agree": 3, "disagree": 0}, "on_each_pair's_order": {"agree": 3, "disagree": 0}, "mean_difference": 0.17, "mean_absolute_difference_as_percent_of_the_mean_size": 9.0, "mean_absolute_difference_in_changes_between_members_as_percent_of_their_mean_size": 3.8}, "HSE06-D3 against r²SCAN+rVV10": {"on_each_member's_sign": {"agree": 3, "disagree": 0}, "on_each_pair's_order": {"agree": 3, "disagree": 0}, "mean_difference": -0.0733, "mean_absolute_difference_as_percent_of_the_mean_size": 3.9, "mean_absolute_difference_in_changes_between_members_as_percent_of_their_mean_size": 7.5}, "ωB97M-V against r²SCAN+rVV10": {"on_each_member's_sign": {"agree": 3, "disagree": 0}, "on_each_pair's_order": {"agree": 3, "disagree": 0}, "mean_difference": 0.0367, "mean_absolute_difference_as_percent_of_the_mean_size": 1.9, "mean_absolute_difference_in_changes_between_members_as_percent_of_their_mean_size": 1.2}}}]}